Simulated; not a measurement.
{"series": "Pt clusters on bare β-Mo₂N(001)", "what_changes": "the number of atoms", "about": "These values are gathered from the members' own records, and the series may have further members that aren't given here. A pair of members is compared in the methods that have both. The methods disagree on it if two put it in opposite orders, each by more than any stated margin, and it's otherwise too close to tell if one is within that margin. Signs are counted likewise. A percentage is null where the mean size is within the margin. Agreement between methods doesn't show that they're right.", "quantities": [{"quantity": "heaped less flat, for the whole cluster (positive if flat is lower), in eV", "methods_and_checks": ["Slab DFT in our DFT code, on the lowest flat and heaped clusters that a search with learned potentials and DFT found. Each semilocal method relaxed those, and any hybrid's or VASP's values are single points. A positive binding is a gain. One that breaks or much stretches a bond of the slab counts as reacted, and is used only where no other was found, or where most clusters react. A cluster is heaped if an atom sits on top of others, or stands over 1.2 Å above one and clearly further from the slab, so an upright one counts. Any other is called flat, and can be tilted, puckered or even three-dimensional. Either may be a saddle. This method missed our own marks against measurements. In r²SCAN+rVV10, dimers' binding on metals had a median error of 47% (0.09 eV; always guessing the measured median gives 34%), too strong in 6 of 14, with the right sign in 10 of 11 changes over 0.1 eV. Lone atoms' binding, nearly all on metals, had a median error of 26% (0.53 eV; always guessing the measured median gives 15%), too strong in 21 of 26, with the right sign in 48 of 62 changes over 0.1 eV. Whether the flat cluster of six is the lower gave the observed wetting in 50 of 59 pairs, and wrongly said 'wets' in 9 and 'does not wet' in 0, while guessing that metals alone are wetted gets 50. No nitride, silica or passivated face was among these. The search can miss a form's lowest cluster, and the slab, its mesh or a sheet's cell can be too small. A search of twice the effort from another seed, on 25 random pairs whose surface mostly stays intact, ended over 0.1 eV lower for 8 of 129 structures and as much higher for 1 (by at most 1.2 eV, or 11% of that one's binding against free atoms). It found 6 forms that the first hadn't, and missed 3. With a denser mesh (and a metal one layer thicker) or a wider sheet, the binding per atom of 12 clusters of four against free atoms moved by at most 0.09 eV (2%). Heaped less flat moved by at most 0.11 eV (10% of its mean size), but for one case whose new search missed the lowest heap, by 2.0 eV."], "members": [{"member": "2 atoms", "note": "A reacted structure lies 1.3 eV lower in PBEsol. Its own record lists doubts.", "PBEsol": 1.16, "r²SCAN+rVV10": 1.22, "RPBE": 0.69}, {"member": "3 atoms", "note": "Its flat form's atoms differ in height by 1.0 Å, so that form isn't a level layer. A reacted structure lies 0.6 eV lower in PBEsol. Its own record lists doubts.", "PBEsol": 1.92, "r²SCAN+rVV10": 1.92, "RPBE": 1.63}, {"member": "5 atoms", "note": "Its own record lists doubts.", "PBEsol": 1.27}, {"member": "6 atoms", "note": "Its own record lists doubts.", "PBEsol": 0.56, "r²SCAN+rVV10": 0.92}], "agreement": {"margin": 0.05, "all methods": {"on_each_member's_sign": {"agree": 3, "disagree": 0}, "on_each_pair's_order": {"agree": 3, "disagree": 0}}, "r²SCAN+rVV10 against PBEsol": {"on_each_member's_sign": {"agree": 3, "disagree": 0}, "on_each_pair's_order": {"agree": 3, "disagree": 0}, "mean_difference": 0.14, "mean_absolute_difference_as_percent_of_the_mean_size": 11.5, "mean_absolute_difference_in_changes_between_members_as_percent_of_their_mean_size": 26.5}, "RPBE against PBEsol": {"on_each_member's_sign": {"agree": 2, "disagree": 0}, "on_each_pair's_order": {"agree": 1, "disagree": 0}, "mean_difference": -0.38, "mean_absolute_difference_as_percent_of_the_mean_size": 24.7, "mean_absolute_difference_in_changes_between_members_as_percent_of_their_mean_size": 23.7}}}, {"quantity": "binding of the last atom, against a lone adatom, in eV", "methods_and_checks": ["Slab DFT in our DFT code, on the lowest flat and heaped clusters that a search with learned potentials and DFT found. Each semilocal method relaxed those, and any hybrid's or VASP's values are single points. A positive binding is a gain. One that breaks or much stretches a bond of the slab counts as reacted, and is used only where no other was found, or where most clusters react. A cluster is heaped if an atom sits on top of others, or stands over 1.2 Å above one and clearly further from the slab, so an upright one counts. Any other is called flat, and can be tilted, puckered or even three-dimensional. Either may be a saddle. This method missed our own marks against measurements. In r²SCAN+rVV10, dimers' binding on metals had a median error of 47% (0.09 eV; always guessing the measured median gives 34%), too strong in 6 of 14, with the right sign in 10 of 11 changes over 0.1 eV. Lone atoms' binding, nearly all on metals, had a median error of 26% (0.53 eV; always guessing the measured median gives 15%), too strong in 21 of 26, with the right sign in 48 of 62 changes over 0.1 eV. Whether the flat cluster of six is the lower gave the observed wetting in 50 of 59 pairs, and wrongly said 'wets' in 9 and 'does not wet' in 0, while guessing that metals alone are wetted gets 50. No nitride, silica or passivated face was among these. The search can miss a form's lowest cluster, and the slab, its mesh or a sheet's cell can be too small. A search of twice the effort from another seed, on 25 random pairs whose surface mostly stays intact, ended over 0.1 eV lower for 8 of 129 structures and as much higher for 1 (by at most 1.2 eV, or 11% of that one's binding against free atoms). It found 6 forms that the first hadn't, and missed 3. With a denser mesh (and a metal one layer thicker) or a wider sheet, the binding per atom of 12 clusters of four against free atoms moved by at most 0.09 eV (2%). Heaped less flat moved by at most 0.11 eV (10% of its mean size), but for one case whose new search missed the lowest heap, by 2.0 eV."], "members": [{"member": "2 atoms", "note": "A reacted structure lies 1.3 eV lower in PBEsol. Its own record lists doubts.", "PBEsol": -1.59, "r²SCAN+rVV10": -1.48, "RPBE": -1.56}, {"member": "3 atoms", "note": "Its flat form's atoms differ in height by 1.0 Å, so that form isn't a level layer. A reacted structure lies 0.6 eV lower in PBEsol. Its own record lists doubts.", "PBEsol": 0.92, "r²SCAN+rVV10": 0.82, "RPBE": 0.68}, {"member": "4 atoms", "note": "Its own record lists doubts.", "PBEsol": 0.1}, {"member": "5 atoms", "note": "Its own record lists doubts.", "PBEsol": 0.51}, {"member": "6 atoms", "note": "Its own record lists doubts.", "PBEsol": -0.26, "r²SCAN+rVV10": -0.01, "RPBE": -0.31}], "agreement": {"margin": 0.05, "all methods": {"on_each_member's_sign": {"agree": 2, "disagree": 0, "too_close_to_tell": 1}, "on_each_pair's_order": {"agree": 3, "disagree": 0}}, "r²SCAN+rVV10 against PBEsol": {"on_each_member's_sign": {"agree": 2, "disagree": 0, "too_close_to_tell": 1}, "on_each_pair's_order": {"agree": 3, "disagree": 0}, "mean_difference": 0.0867, "mean_absolute_difference_as_percent_of_the_mean_size": 16.6, "mean_absolute_difference_in_changes_between_members_as_percent_of_their_mean_size": 13.9}, "RPBE against PBEsol": {"on_each_member's_sign": {"agree": 3, "disagree": 0}, "on_each_pair's_order": {"agree": 3, "disagree": 0}, "mean_difference": -0.0867, "mean_absolute_difference_as_percent_of_the_mean_size": 11.6, "mean_absolute_difference_in_changes_between_members_as_percent_of_their_mean_size": 10.8}}}, {"quantity": "energy per atom over the bulk metal, in eV", "methods_and_checks": ["Slab DFT in our DFT code, on the lowest flat and heaped clusters that a search with learned potentials and DFT found. Each semilocal method relaxed those, and any hybrid's or VASP's values are single points. A positive binding is a gain. One that breaks or much stretches a bond of the slab counts as reacted, and is used only where no other was found, or where most clusters react. A cluster is heaped if an atom sits on top of others, or stands over 1.2 Å above one and clearly further from the slab, so an upright one counts. Any other is called flat, and can be tilted, puckered or even three-dimensional. Either may be a saddle. This method missed our own marks against measurements. In r²SCAN+rVV10, dimers' binding on metals had a median error of 47% (0.09 eV; always guessing the measured median gives 34%), too strong in 6 of 14, with the right sign in 10 of 11 changes over 0.1 eV. Lone atoms' binding, nearly all on metals, had a median error of 26% (0.53 eV; always guessing the measured median gives 15%), too strong in 21 of 26, with the right sign in 48 of 62 changes over 0.1 eV. Whether the flat cluster of six is the lower gave the observed wetting in 50 of 59 pairs, and wrongly said 'wets' in 9 and 'does not wet' in 0, while guessing that metals alone are wetted gets 50. No nitride, silica or passivated face was among these. The search can miss a form's lowest cluster, and the slab, its mesh or a sheet's cell can be too small. A search of twice the effort from another seed, on 25 random pairs whose surface mostly stays intact, ended over 0.1 eV lower for 8 of 129 structures and as much higher for 1 (by at most 1.2 eV, or 11% of that one's binding against free atoms). It found 6 forms that the first hadn't, and missed 3. With a denser mesh (and a metal one layer thicker) or a wider sheet, the binding per atom of 12 clusters of four against free atoms moved by at most 0.09 eV (2%). Heaped less flat moved by at most 0.11 eV (10% of its mean size), but for one case whose new search missed the lowest heap, by 2.0 eV."], "members": [{"member": "2 atoms", "note": "A reacted structure lies 1.3 eV lower in PBEsol. Its own record lists doubts.", "PBEsol": 0.78, "r²SCAN+rVV10": 0.72, "RPBE": 0.48}, {"member": "3 atoms", "note": "Its flat form's atoms differ in height by 1.0 Å, so that form isn't a level layer. A reacted structure lies 0.6 eV lower in PBEsol. Its own record lists doubts.", "PBEsol": 0.21, "r²SCAN+rVV10": 0.2, "RPBE": -0.01}, {"member": "4 atoms", "note": "Its own record lists doubts.", "PBEsol": 0.13}, {"member": "5 atoms", "note": "Its own record lists doubts.", "PBEsol": 0.0, "r²SCAN+rVV10": -0.05, "RPBE": -0.19}, {"member": "6 atoms", "note": "Its own record lists doubts.", "PBEsol": 0.04, "r²SCAN+rVV10": -0.04, "RPBE": -0.16}], "agreement": {"margin": 0.04, "all methods": {"on_each_member's_sign": {"agree": 1, "disagree": 0, "too_close_to_tell": 3}, "on_each_pair's_order": {"agree": 5, "disagree": 0, "too_close_to_tell": 1}}, "r²SCAN+rVV10 against PBEsol": {"on_each_member's_sign": {"agree": 2, "disagree": 0, "too_close_to_tell": 2}, "on_each_pair's_order": {"agree": 5, "disagree": 0, "too_close_to_tell": 1}, "mean_difference": -0.05, "mean_absolute_difference_as_percent_of_the_mean_size": 19.4, "mean_absolute_difference_in_changes_between_members_as_percent_of_their_mean_size": 8.8}, "RPBE against PBEsol": {"on_each_member's_sign": {"agree": 1, "disagree": 0, "too_close_to_tell": 3}, "on_each_pair's_order": {"agree": 5, "disagree": 0, "too_close_to_tell": 1}, "mean_difference": -0.228, "mean_absolute_difference_as_percent_of_the_mean_size": 88.3, "mean_absolute_difference_in_changes_between_members_as_percent_of_their_mean_size": 13.9}}}]}